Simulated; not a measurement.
{"material": "Cmcm CaPtO₃(110) on F-43m CdSe(110)", "family": "junctions of semiconductors and insulators", "design": {"substrate": "CdSe F-43m", "film": "CaPtO3", "fit": 1}, "method": "One abrupt interface between two stoichiometric slabs in vacuum, at 0 K, with the film strained to the substrate. Indices are on the axes of each space group's standard setting. Each crystal was relaxed beforehand in r²SCAN+rVV10 in VASP. The learned potential PET-MAD ranked its faces and endings, and with D3 chose the arrangement, and but for magnetic metals and some other magnets set the film's thinning and inner displacements and each slab's far face, which DFT holds as they are. r²SCAN+rVV10 in our DFT code (PAW, 480 eV, dipole correction) relaxed up to 6 Å on each side of the interface, and the same atoms of each slab alone, for up to three pairs of endings. The values are those of the pair with the highest work of separation less the cost of its two cuts, which is the potential's less what the bare slabs gain in DFT. Band edges are those of the unstrained bulk crystals in HSE06, plus any spin–orbit shift from r²SCAN in VASP, lined up by the atoms' potentials in each slab's middle, and followed to the interface along any field there.", "check_against_measurements": {"summary": "The valence offsets were compared with published measurements on 103 pairs, whatever face was measured, and the conduction offsets on 40, many of them derived from measured gaps. They were 0.91 and 0.93 eV off (root mean square). Half of the valence offsets were within 0.38 eV, but 19 missed by over 1 eV, and the worst by 3.9 eV. Sorted afterwards, those with a face that is said to be made neutral by a partly filled plane, or with a warning of a field, did no better than predicting no change, and those with a gap of over 6 eV were about 1.2 eV off. The work and the dipole are unchecked. About a fifth of the library was added after this comparison: most of its magnets, ordered alloys and semimetals, every crystal of over 24 atoms, and those with Pr, Nd or a noble gas.", "properties": {"valence offset": {"bar": "missed, with a mean error in a change of 0.92 eV, against a bar of 0.35 and 1.76 for predicting no change", "least_change_taken_as_resolved": "0.95 eV"}, "conduction offset": {"bar": "missed, with a mean error in a change of 0.70 eV, against a bar of 0.35 and 1.42 for predicting no change", "least_change_taken_as_resolved": "0.95 eV"}}}, "known_limit": "Our DFT code often warns that a k-mesh, which is shifted off Γ, lacks the crystal's symmetry. For 107 bulk crystals with that warning, the HSE06 gaps were within 0.1 eV of VASP's. Its effect on the slabs is untested.", "warnings": ["Nothing tests how far the two crystals would react in time, or whether this interface could be grown. Other faces, endings or oxygen contents can give very different values."], "caution": "Some of these results are doubtful; see the notes after them.", "substrate": {"formula": "CdSe", "space_group": "F-43m", "lattice_lengths_A": [6.111, 6.111, 6.111], "face": "(110)", "cells_in_the_ending": 1, "outer_planes_before_relaxing": "CdSe, CdSe at 2.2 Å", "on_the_relaxed_bare_face": "each element's outermost atom lies at a depth of 0.0 Å for Se and 0.7 Å for Cd", "hse06_gap_eV": 1.39, "r2scan_rvv10_gap_without_spin_orbit_coupling_eV": 1.01, "spin_orbit_coupling_included": true, "bare_ionisation_energy_eV": 6.19, "bare_electron_affinity_eV": 4.79}, "film": {"formula": "CaPtO3", "space_group": "Cmcm", "lattice_lengths_A": [3.142, 9.849, 7.357], "face": "(110)", "cells_in_the_ending": 1, "outer_planes_before_relaxing": "O₂, Ca at 0.4 Å, Pt₂O at 1.0 Å, O at 1.4 Å", "on_the_relaxed_bare_face": "each element's outermost atom lies at a depth of 0.0 Å for O, 0.4 Å for Ca and 1.1 Å for Pt", "note": "The lattice lengths are the unstrained crystal's, and the bare levels the strained film's.", "hse06_gap_eV": 3.11, "r2scan_rvv10_gap_without_spin_orbit_coupling_eV": 1.64, "spin_orbit_coupling_included": true, "bare_ionisation_energy_eV": 6.15, "bare_electron_affinity_eV": 3.04}, "fit": "2 cells of CaPtO₃(110) on 3 of CdSe(110), with [001] along [1-1-2], in 79.2 Å² and 226 atoms; the film is strained by +2.4% and +1.7% in the plane and −0.8% along its normal", "values": {"valence_offset_eV": 0.31, "conduction_offset_eV": 2.03, "work_of_separation_J_per_m2": 1.02, "shortest_distance_across_A": 2.12, "interface_dipole_eV": 0.28, "alignment": "staggered (type II), with the lower conduction edge in CdSe and the higher valence edge in CaPtO₃"}, "standard_errors": {"valence_offset_eV": 0.2, "conduction_offset_eV": 0.2, "interface_dipole_eV": 0.2}, "definitions": {"valence_offset_eV": "The film's valence edge less the substrate's.", "conduction_offset_eV": "The film's conduction edge less the substrate's.", "work_of_separation_J_per_m2": "The energy to part the interface into two relaxed slabs, with the film still strained.", "shortest_distance_across_A": "The shortest distance between an atom of the substrate and one of the film.", "interface_dipole_eV": "How far joining raises the film's levels against the substrate's, from where a common vacuum level puts them.", "standard_errors": "Rough allowances for tied endings, a field in a slab, charge in r²SCAN's bands or a semimetal's gap on the k-mesh. They aren't statistical, and leave out the method's own error."}, "search": ["the learned potential PET-MAD, with D3's dispersion, relaxed 48 placings of 2 pairs of endings, and has a work of separation of 1.13 J/m² for this one", "CdSe ends, before relaxing and in one cell of its face, in CdSe, CdSe at 2.2 Å", "CaPtO₃ ends, before relaxing and in one cell of its face, in O₂, Ca at 0.4 Å, Pt₂O at 1.0 Å, O at 1.4 Å"], "other_endings": ["in the same DFT with CaPtO₃ ending in O, O at 0.8 Å, Ca at 1.1 Å, Pt₂O at 1.8 Å (the cut goes through a plane of O₂, and leaves it partly filled, with O), which ranks 0.13 J/m² behind: valence offset −0.62 eV, conduction offset +1.10 eV, dipole −0.05 eV and work of separation 1.08 J/m², with a bare ionisation energy of 6.76 eV for CaPtO₃ and O–Cd nearest across (its joined cell's furthest atom, of Se, moved 1.40 Å; less sure, for states deep in a bare slab's gap and a rearranged joined cell)"], "bonding": "shortest distance across 2.12 Å (O–Cd, the film's atom first); contacts within 1.17 times their covalent radii and 0.7 Å of both atoms' shortest: O–Cd 5.0 per nm² at 2.12–2.26 Å, Pt–Se 2.5 per nm² at 2.55 Å, Pt–Cd 1.3 per nm² at 2.66 Å, Ca–Se 3.8 per nm² at 2.95–3.21 Å", "structure": {"cell_A": [[4.321, 6.111, 0.0], [-8.642, 6.111, 0.0], [0.0, 0.0, 60.48]], "symbols": "Cd Se Cd Se Cd Se Cd Se Cd Se Cd Se Cd Se Cd Se Cd Se Cd Se Cd Se Cd Se Cd Se Cd Se Cd Se Cd Se Cd Se Cd Se Cd Se Cd Se Cd Se Cd Se Cd Se Cd Se Cd Se Cd Se Cd Se Cd Se Cd Se Cd Se Cd Se Cd Se Cd Se O O Ca O Pt Pt O Ca O O O O Ca O Pt Pt O Ca O O O O Ca O Pt Pt O Ca O O O O Ca O Pt Pt O Ca O O O O Ca O Pt Pt O Ca O O O O Ca O Pt Pt O Ca O O O O Ca O Pt Pt O Ca O O O O Ca O Pt Pt O Ca O O O O Ca O Pt Pt O Ca O O O O Ca O Pt Pt O Ca O O O O Ca O Pt Pt O Ca O O O O Ca O Pt Pt O Ca O O O O Ca O Pt Pt O Ca O O O O Ca O Pt Pt O Ca O O O O Ca O Pt Pt O Ca O O O O Ca O Pt Pt O Ca O O", "substrate_atoms": 66, "positions_from_the_learned_potential_A": [[-4.32, 6.59, 7.93], [-2.15, 7.8, 7.19], [-2.16, 9.18, 9.42], [-4.32, 10.71, 9.59], [-4.32, 6.15, 11.75], [-2.16, 7.68, 11.66], [-2.16, 9.17, 13.85], [-4.32, 10.69, 13.85], [-4.32, 6.11, 16.01], [-2.16, 7.64, 16.01], [-2.16, 9.17, 18.17], [-4.32, 10.69, 18.17], [-4.32, 6.11, 20.33], [-2.16, 7.64, 20.33], [-2.16, 9.17, 22.49], [-4.32, 10.69, 22.49], [-4.48, 5.85, 24.78], [-2.3, 7.38, 24.49], [-2.44, 8.51, 26.81], [-4.31, 10.43, 26.49], [-5.67, 5.68, 28.77], [-3.45, 7.14, 28.95], [0.0, 0.48, 7.93], [-6.48, 7.8, 7.19], [2.17, 3.07, 9.42], [0.0, 4.6, 9.59], [0.01, 0.04, 11.75], [-6.48, 7.68, 11.66], [2.16, 3.06, 13.85], [-0.0, 4.58, 13.85], [0.0, 0.0, 16.01], [-6.48, 7.64, 16.01], [2.16, 3.06, 18.17], [-0.0, 4.58, 18.17], [-0.0, 0.0, 20.33], [-6.48, 7.64, 20.33], [2.16, 3.06, 22.49], [-0.0, 4.58, 22.49], [0.01, 0.12, 24.59], [-6.43, 7.63, 24.6], [1.89, 3.46, 26.47], [-0.03, 5.2, 26.91], [-4.12, 10.21, 29.03], [-7.58, 7.54, 27.86], [0.0, 6.59, 7.93], [-2.15, 1.69, 7.19], [-2.16, 3.07, 9.42], [-4.32, 4.6, 9.59], [0.01, 6.15, 11.75], [-2.16, 1.57, 11.66], [-2.16, 3.06, 13.85], [-4.32, 4.58, 13.85], [0.0, 6.11, 16.01], [2.16, 7.64, 16.01], [-2.16, 3.06, 18.17], [-4.32, 4.58, 18.17], [0.0, 6.11, 20.33], [-2.16, 1.53, 20.33], [-2.16, 3.06, 22.49], [-4.32, 4.58, 22.49], [0.1, 6.3, 24.5], [-2.08, 1.74, 24.81], [-2.07, 3.51, 26.91], [-4.65, 4.13, 26.85], [0.69, 6.73, 28.99], [-1.09, 1.83, 28.89], [-5.47, 8.76, 53.29], [-7.44, 5.97, 53.28], [-3.37, 9.76, 52.87], [0.45, 2.48, 52.58], [-0.1, 0.62, 52.14], [2.02, 3.61, 52.14], [-5.0, 10.91, 51.88], [-5.62, 6.77, 51.94], [-3.66, 8.07, 51.15], [-6.2, 4.49, 51.15], [2.18, 3.2, 50.21], [0.35, 0.61, 50.21], [-4.2, 10.34, 49.87], [-5.06, 6.37, 49.58], [-1.22, 1.36, 49.22], [0.94, 4.42, 49.22], [2.64, 5.51, 48.96], [-6.73, 7.56, 48.56], [-4.58, 8.75, 48.13], [-7.15, 5.12, 48.13], [1.33, 3.73, 47.33], [-0.42, 1.25, 47.34], [-5.08, 10.97, 46.98], [-5.9, 6.97, 46.49], [-6.34, 4.99, 46.25], [-4.18, 8.05, 46.25], [1.85, 6.07, 46.01], [1.03, 2.07, 45.52], [-5.38, 9.31, 45.16], [-7.95, 5.68, 45.16], [0.53, 4.29, 44.36], [-1.22, 1.81, 44.36], [2.76, 5.43, 44.01], [-6.7, 7.53, 43.52], [-7.14, 5.56, 43.28], [-4.98, 8.61, 43.28], [-3.27, 9.69, 43.04], [0.23, 2.63, 42.55], [2.47, 3.76, 42.19], [-0.1, 0.14, 42.19], [-4.59, 7.91, 41.39], [-6.34, 5.43, 41.39], [1.97, 5.99, 41.04], [1.15, 1.98, 40.55], [-7.94, 6.12, 40.31], [-5.78, 9.18, 40.31], [-4.07, 10.26, 40.07], [-0.56, 3.19, 39.58], [1.67, 4.33, 39.22], [-0.9, 0.7, 39.22], [-5.38, 8.48, 38.42], [-7.14, 5.99, 38.42], [-3.15, 9.61, 38.07], [0.35, 2.55, 37.58], [-0.1, 0.57, 37.34], [2.06, 3.63, 37.34], [-4.87, 10.82, 37.1], [-5.68, 6.81, 36.61], [0.87, 4.89, 36.25], [-1.7, 1.27, 36.25], [-6.17, 9.03, 35.47], [-7.96, 6.56, 35.47], [-3.97, 10.18, 35.07], [-0.45, 3.09, 34.62], [-0.91, 1.14, 34.37], [1.26, 4.16, 34.41], [2.94, 5.28, 34.11], [-6.47, 7.35, 33.67], [-4.25, 8.52, 33.27], [-6.87, 4.96, 33.49], [1.67, 3.5, 32.54], [-0.11, 1.02, 32.48], [-4.84, 10.9, 32.04], [-5.5, 6.79, 31.66], [-1.7, 1.75, 31.36], [0.42, 4.83, 31.49], [2.01, 5.93, 30.9], [-7.19, 8.02, 30.78], [-5.18, 9.19, 30.52], [-7.51, 5.63, 30.28], [-1.15, 5.7, 53.29], [-3.12, 2.91, 53.28], [0.95, 6.71, 52.87], [-3.87, 5.53, 52.58], [-4.42, 3.68, 52.14], [-2.3, 6.67, 52.14], [-0.68, 7.86, 51.88], [-1.3, 3.72, 51.94], [0.66, 5.02, 51.15], [-1.88, 1.44, 51.15], [-2.14, 6.25, 50.21], [-3.97, 3.66, 50.21], [0.12, 7.29, 49.87], [-0.74, 3.32, 49.58], [-5.54, 4.42, 49.22], [-3.38, 7.48, 49.22], [-1.68, 8.56, 48.96], [-2.41, 4.5, 48.56], [-0.26, 5.69, 48.13], [-2.83, 2.06, 48.13], [-2.99, 6.78, 47.33], [-4.74, 4.3, 47.34], [-0.76, 7.92, 46.98], [-1.58, 3.91, 46.49], [-2.02, 1.94, 46.25], [0.14, 4.99, 46.25], [-2.47, 9.13, 46.01], [-3.29, 5.12, 45.52], [-1.06, 6.26, 45.16], [-3.63, 2.63, 45.16], [-3.79, 7.35, 44.36], [-5.54, 4.87, 44.36], [-1.56, 8.48, 44.01], [-2.38, 4.47, 43.52], [-2.82, 2.5, 43.28], [-0.66, 5.56, 43.28], [1.05, 6.64, 43.04], [-4.09, 5.69, 42.55], [-1.85, 6.82, 42.19], [-4.42, 3.19, 42.19], [-0.26, 4.86, 41.39], [-2.02, 2.37, 41.39], [-2.36, 9.05, 41.04], [-3.17, 5.04, 40.55], [-3.62, 3.07, 40.31], [-1.46, 6.12, 40.31], [0.25, 7.2, 40.07], [-4.89, 6.25, 39.58], [-2.65, 7.38, 39.22], [-5.22, 3.76, 39.22], [-1.06, 5.42, 38.42], [-2.82, 2.94, 38.42], [1.17, 6.56, 38.07], [-3.97, 5.6, 37.58], [-4.42, 3.63, 37.34], [-2.26, 6.68, 37.34], [-0.55, 7.77, 37.1], [-1.36, 3.76, 36.61], [-3.45, 7.95, 36.25], [-6.02, 4.32, 36.25], [-1.85, 6.0, 35.44], [-3.61, 3.47, 35.46], [0.33, 7.17, 35.03], [-4.74, 6.17, 34.63], [-5.23, 4.21, 34.37], [-3.05, 7.27, 34.34], [-1.37, 8.37, 34.04], [-2.23, 4.31, 33.68], [0.03, 5.37, 33.37], [-2.49, 1.83, 33.26], [-2.64, 6.6, 32.43], [-4.43, 4.1, 32.48], [-0.66, 7.91, 31.83], [-1.26, 3.69, 31.7], [-5.96, 4.85, 31.32], [-3.85, 7.91, 31.34], [-2.27, 9.13, 30.8], [-2.89, 4.83, 30.66], [-0.77, 5.94, 30.39], [-3.26, 2.45, 30.26]], "relaxed_positions_A": [[-4.32, 6.59, 7.93], [-2.15, 7.8, 7.19], [-2.16, 9.18, 9.42], [-4.32, 10.71, 9.59], [-4.32, 6.15, 11.75], [-2.16, 7.68, 11.66], [-2.16, 9.17, 13.85], [-4.32, 10.69, 13.85], [-4.32, 6.11, 16.01], [-2.16, 7.64, 16.01], [-2.16, 9.17, 18.17], [-4.32, 10.69, 18.17], [-4.32, 6.11, 20.33], [-2.16, 7.64, 20.33], [-2.16, 9.17, 22.49], [-4.32, 10.69, 22.49], [-4.47, 5.87, 24.78], [-2.28, 7.39, 24.48], [-2.39, 8.49, 26.83], [-4.31, 10.38, 26.5], [-5.62, 5.67, 28.78], [-3.42, 7.12, 28.93], [0.0, 0.48, 7.93], [-6.48, 7.8, 7.19], [2.17, 3.07, 9.42], [0.0, 4.6, 9.59], [0.01, 0.04, 11.75], [-6.48, 7.68, 11.66], [2.16, 3.06, 13.85], [0.0, 4.58, 13.85], [0.0, 0.0, 16.01], [-6.48, 7.64, 16.01], [2.16, 3.06, 18.17], [0.0, 4.58, 18.17], [0.0, 0.0, 20.33], [-6.48, 7.64, 20.33], [2.16, 3.06, 22.49], [0.0, 4.58, 22.49], [0.02, 0.08, 24.64], [-6.44, 7.63, 24.6], [1.9, 3.43, 26.53], [-0.02, 5.2, 26.9], [-4.0, 10.2, 29.06], [-7.61, 7.48, 27.87], [0.0, 6.59, 7.93], [-2.15, 1.69, 7.19], [-2.16, 3.07, 9.42], [-4.32, 4.6, 9.59], [0.01, 6.15, 11.75], [-2.16, 1.57, 11.66], [-2.16, 3.06, 13.85], [-4.32, 4.58, 13.85], [0.0, 6.11, 16.01], [2.16, 7.64, 16.01], [-2.16, 3.06, 18.17], [-4.32, 4.58, 18.17], [0.0, 6.11, 20.33], [-2.16, 1.53, 20.33], [-2.16, 3.06, 22.49], [-4.32, 4.58, 22.49], [0.12, 6.31, 24.5], [-2.06, 1.73, 24.8], [-2.06, 3.49, 26.92], [-4.63, 4.13, 26.8], [0.69, 6.7, 29.01], [-1.11, 1.79, 28.88], [-5.49, 8.78, 53.26], [-7.46, 5.99, 53.26], [-3.39, 9.78, 52.84], [0.44, 2.5, 52.55], [-0.12, 0.64, 52.11], [2.0, 3.63, 52.12], [-5.01, 10.93, 51.85], [-5.64, 6.79, 51.91], [-3.68, 8.09, 51.12], [-6.22, 4.51, 51.12], [2.16, 3.22, 50.18], [0.33, 0.63, 50.18], [-4.22, 10.36, 49.84], [-5.08, 6.39, 49.56], [-1.24, 1.38, 49.2], [0.93, 4.44, 49.2], [2.63, 5.53, 48.93], [-6.75, 7.58, 48.53], [-4.6, 8.77, 48.11], [-7.17, 5.14, 48.1], [1.31, 3.75, 47.31], [-0.44, 1.27, 47.31], [-5.1, 10.99, 46.95], [-5.92, 6.99, 46.46], [-6.36, 5.01, 46.22], [-4.2, 8.07, 46.22], [1.83, 6.09, 45.99], [1.01, 2.09, 45.49], [-5.4, 9.33, 45.14], [-7.96, 5.71, 45.13], [0.52, 4.31, 44.34], [-1.24, 1.83, 44.34], [2.75, 5.45, 43.98], [-6.71, 7.55, 43.49], [-7.16, 5.58, 43.25], [-5.0, 8.63, 43.25], [-3.29, 9.71, 43.02], [0.22, 2.65, 42.52], [2.45, 3.78, 42.16], [-0.12, 0.16, 42.16], [-4.6, 7.93, 41.37], [-6.36, 5.45, 41.37], [1.95, 6.01, 41.01], [1.13, 2.0, 40.52], [-7.96, 6.14, 40.28], [-5.8, 9.2, 40.28], [-4.09, 10.28, 40.04], [-0.58, 3.21, 39.55], [1.65, 4.35, 39.19], [-0.92, 0.72, 39.19], [-5.4, 8.5, 38.4], [-7.16, 6.02, 38.4], [-3.17, 9.63, 38.04], [0.33, 2.57, 37.55], [-0.12, 0.6, 37.31], [2.05, 3.65, 37.31], [-4.88, 10.84, 37.07], [-5.7, 6.83, 36.58], [0.85, 4.91, 36.22], [-1.72, 1.29, 36.22], [-6.19, 9.03, 35.44], [-7.98, 6.59, 35.45], [-3.98, 10.19, 35.06], [-0.48, 3.12, 34.6], [-0.92, 1.16, 34.35], [1.25, 4.18, 34.39], [2.93, 5.3, 34.09], [-6.5, 7.34, 33.67], [-4.25, 8.54, 33.23], [-6.9, 4.96, 33.46], [1.66, 3.5, 32.53], [-0.11, 1.04, 32.48], [-4.81, 10.89, 32.05], [-5.5, 6.8, 31.67], [-1.69, 1.74, 31.36], [0.42, 4.81, 31.49], [2.02, 5.92, 30.94], [-7.17, 8.03, 30.8], [-5.18, 9.18, 30.49], [-7.56, 5.66, 30.35], [-1.17, 5.72, 53.26], [-3.14, 2.93, 53.26], [0.93, 6.73, 52.84], [-3.88, 5.55, 52.55], [-4.44, 3.7, 52.11], [-2.32, 6.69, 52.12], [-0.69, 7.88, 51.85], [-1.32, 3.74, 51.91], [0.64, 5.04, 51.12], [-1.9, 1.46, 51.12], [-2.16, 6.27, 50.18], [-3.99, 3.68, 50.18], [0.1, 7.31, 49.84], [-0.76, 3.34, 49.56], [-5.56, 4.44, 49.2], [-3.39, 7.5, 49.2], [-1.69, 8.58, 48.93], [-2.43, 4.52, 48.53], [-0.28, 5.71, 48.11], [-2.85, 2.09, 48.1], [-3.01, 6.8, 47.31], [-4.76, 4.32, 47.31], [-0.78, 7.94, 46.95], [-1.59, 3.93, 46.46], [-2.04, 1.96, 46.22], [0.12, 5.01, 46.22], [-2.49, 9.15, 45.99], [-3.31, 5.14, 45.49], [-1.07, 6.28, 45.14], [-3.64, 2.65, 45.13], [-3.81, 7.37, 44.34], [-5.56, 4.89, 44.34], [-1.57, 8.5, 43.98], [-2.39, 4.5, 43.49], [-2.84, 2.52, 43.25], [-0.68, 5.58, 43.25], [1.03, 6.66, 43.02], [-4.1, 5.71, 42.52], [-1.87, 6.84, 42.16], [-4.44, 3.21, 42.16], [-0.28, 4.88, 41.37], [-2.04, 2.4, 41.37], [-2.37, 9.07, 41.01], [-3.19, 5.06, 40.52], [-3.64, 3.09, 40.28], [-1.48, 6.14, 40.28], [0.24, 7.22, 40.04], [-4.9, 6.27, 39.55], [-2.67, 7.4, 39.19], [-5.24, 3.78, 39.19], [-1.08, 5.44, 38.4], [-2.83, 2.96, 38.4], [1.15, 6.58, 38.04], [-3.99, 5.62, 37.55], [-4.44, 3.65, 37.31], [-2.28, 6.7, 37.31], [-0.56, 7.79, 37.07], [-1.38, 3.78, 36.58], [-3.47, 7.97, 36.22], [-6.04, 4.34, 36.22], [-1.87, 6.01, 35.42], [-3.61, 3.5, 35.44], [0.32, 7.19, 35.03], [-4.76, 6.19, 34.61], [-5.24, 4.23, 34.35], [-3.07, 7.28, 34.32], [-1.38, 8.38, 34.02], [-2.25, 4.35, 33.68], [0.05, 5.4, 33.36], [-2.51, 1.82, 33.23], [-2.64, 6.6, 32.42], [-4.42, 4.12, 32.46], [-0.68, 7.94, 31.84], [-1.25, 3.68, 31.71], [-5.96, 4.87, 31.3], [-3.85, 7.91, 31.31], [-2.28, 9.14, 30.75], [-2.92, 4.82, 30.7], [-0.77, 5.93, 30.42], [-3.28, 2.43, 30.28]], "largest_force_eV_per_A": 0.046}, "notes_on_the_results": {"warnings": ["In the slab of CaPtO₃, the elements' potentials have shifted from the bulk's by amounts that differ by 0.31 eV, and their mean places its edges.", "Alone, the slab of CaPtO₃ has states deep in its gap, as a face that isn't fully reconstructed does. Its bare levels, the dipole and the work may therefore be far from a real surface's, and so may the line-up where the crystals hardly bond.", "In r²SCAN's narrower gaps the two crystals' bands overlap, so charge that passes between them may make the offsets too small.", "The joined cell has rearranged, moving an atom of Cd in CdSe by 2.0 Å, and another search could end elsewhere."]}, "run_times": ["structure search with the learned potential PET-MAD and D3 (226 atoms): 932 s on 16 vCPUs (AMD EPYC).", "r²SCAN+rVV10 potentials and edges of a bulk crystal in our DFT code, 2 runs (2 to 10 atoms): 5 to 6 s each on 16 vCPUs (AMD EPYC, Intel Xeon).", "HSE06 band edges of a bulk crystal in our DFT code, 2 runs (2 to 10 atoms): 6 to 11 s each on 16 vCPUs (AMD EPYC, Intel Xeon).", "r²SCAN+rVV10 relaxation of a slab in our DFT code, 5 runs (66 to 226 atoms): 31 to 1,197 s each on 16 vCPUs (AMD EPYC, Intel Xeon).", "r²SCAN+rVV10 single point of a slab in our DFT code, 5 runs (66 to 226 atoms): 79 to 809 s each on 16 vCPUs (AMD EPYC, Intel Xeon)."]}